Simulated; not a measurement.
{"material": "P6₃/mmc K₃P(10-10) on P-4m2 AlGaAs₂(100) [zincblende (110)]", "family": "junctions of semiconductors and insulators", "design": {"substrate": "AlGaAs2", "film": "K3P", "fit": 1}, "method": "One abrupt interface between two stoichiometric slabs in vacuum, at 0 K, with the film strained to the substrate. Indices are on the axes of each space group's standard setting. Each crystal was relaxed beforehand in r²SCAN+rVV10 in VASP. The learned potential PET-MAD ranked its faces and endings, and with D3 chose the arrangement, and but for magnetic metals and some other magnets set the film's thinning and inner displacements and each slab's far face, which DFT holds as they are. r²SCAN+rVV10 in our DFT code (PAW, 480 eV, dipole correction) relaxed up to 6 Å on each side of the interface, and the same atoms of each slab alone, for up to three pairs of endings. The values are those of the pair with the highest work of separation less the cost of its two cuts, which is the potential's less what the bare slabs gain in DFT. Band edges are those of the unstrained bulk crystals in HSE06, plus any spin–orbit shift from r²SCAN in VASP, lined up by the atoms' potentials in each slab's middle, and followed to the interface along any field there.", "check_against_measurements": {"summary": "The valence offsets were compared with published measurements on 103 pairs, whatever face was measured, and the conduction offsets on 40, many of them derived from measured gaps. They were 0.91 and 0.93 eV off (root mean square). Half of the valence offsets were within 0.38 eV, but 19 missed by over 1 eV, and the worst by 3.9 eV. Sorted afterwards, those with a face that is said to be made neutral by a partly filled plane, or with a warning of a field, did no better than predicting no change, and those with a gap of over 6 eV were about 1.2 eV off. The work and the dipole are unchecked. About a fifth of the library was added after this comparison: most of its magnets, ordered alloys and semimetals, every crystal of over 24 atoms, and those with Pr, Nd or a noble gas.", "properties": {"valence offset": {"bar": "missed, with a mean error in a change of 0.92 eV, against a bar of 0.35 and 1.76 for predicting no change", "least_change_taken_as_resolved": "0.95 eV"}, "conduction offset": {"bar": "missed, with a mean error in a change of 0.70 eV, against a bar of 0.35 and 1.42 for predicting no change", "least_change_taken_as_resolved": "0.95 eV"}}}, "warnings": ["Under this face, AlGaAs₂'s ordered cell has planes with unlike shares of Ga and Al, where a random alloy's are alike. So its bare levels and the values belong to this ordering and ending, and needn't be the alloy's.", "AlGaAs₂ is a small ordered cell, which stands for a crystal whose mixed atoms are usually disordered. Its gap and band edges may differ from a random one's by a few tenths of an eV.", "Nothing tests how far the two crystals would react in time, or whether this interface could be grown. Other faces, endings or oxygen contents can give very different values."], "caution": "Some of these results are doubtful; see the notes after them.", "substrate": {"formula": "AlGaAs2", "space_group": "P-4m2", "lattice_lengths_A": [3.996, 3.996, 5.672], "face": "(100)", "cells_in_the_ending": 1, "outer_planes_before_relaxing": "AlAs, GaAs at 2.0 Å", "on_the_relaxed_bare_face": "each element's outermost atom lies at a depth of 0.0 Å for As, 0.7 Å for Al and 2.1 Å for Ga", "hse06_gap_eV": 1.75, "r2scan_rvv10_gap_without_spin_orbit_coupling_eV": 1.46, "spin_orbit_coupling_included": true, "bare_ionisation_energy_eV": 5.41, "bare_electron_affinity_eV": 3.66}, "film": {"formula": "K3P", "space_group": "P6_3/mmc", "lattice_lengths_A": [5.642, 5.642, 9.967], "face": "(10-10)", "cells_in_the_ending": 1, "outer_planes_before_relaxing": "K, K₂P at 1.6 Å (the cut goes through a plane of K₂, and leaves it partly filled, with K)", "on_the_relaxed_bare_face": "each element's outermost atom lies at a depth of 0.0 Å for K and 1.8 Å for P", "note": "The lattice lengths are the unstrained crystal's, and the bare levels the strained film's.", "hse06_gap_eV": 0.87, "r2scan_rvv10_gap_without_spin_orbit_coupling_eV": 0.59, "spin_orbit_coupling_included": false, "bare_ionisation_energy_eV": 2.45, "bare_electron_affinity_eV": 1.58}, "fit": "2 cells of K₃P(10-10) on 5 of AlGaAs₂(100), with [1-210] along [001], in 113.3 Å² and 200 atoms; the film is strained by +0.5% and +0.2% in the plane and −0.2% along its normal", "values": {"valence_offset_eV": 0.44, "conduction_offset_eV": -0.44, "work_of_separation_J_per_m2": 0.67, "shortest_distance_across_A": 2.31, "interface_dipole_eV": -2.52, "alignment": "straddling (type I), with the lower conduction edge in K₃P and the higher valence edge in K₃P"}, "standard_errors": {}, "definitions": {"valence_offset_eV": "The film's valence edge less the substrate's.", "conduction_offset_eV": "The film's conduction edge less the substrate's.", "work_of_separation_J_per_m2": "The energy to part the interface into two relaxed slabs, with the film still strained.", "shortest_distance_across_A": "The shortest distance between an atom of the substrate and one of the film.", "interface_dipole_eV": "How far joining raises the film's levels against the substrate's, from where a common vacuum level puts them."}, "search": ["the learned potential PET-MAD, with D3's dispersion, relaxed 32 placings of 2 pairs of endings, and has a work of separation of 0.57 J/m² for this one", "AlGaAs₂ ends, before relaxing and in one cell of its face, in AlAs, GaAs at 2.0 Å", "K₃P ends, before relaxing and in one cell of its face, in K, K₂P at 1.6 Å (the cut goes through a plane of K₂, and leaves it partly filled, with K)", "AlGaAs₂'s indices are on its ordered cell's axes, and its (100) is the (110) face of its parent zincblende"], "other_endings": ["in the same DFT with AlGaAs₂ ending in GaAs, AlAs at 2.0 Å, which ranks 0.20 J/m² behind: valence offset +0.62 eV, conduction offset −0.26 eV, dipole −2.43 eV and work of separation 0.47 J/m², with a bare ionisation energy of 5.51 eV for AlGaAs₂ and P–Ga nearest across (its joined cell's furthest atom, of P, moved 1.17 Å; less sure, for next to no gap in the joined cell)"], "bonding": "shortest distance across 2.31 Å (P–As, the film's atom first); contacts within 1.17 times their covalent radii and 0.7 Å of both atoms' shortest: P–As 0.9 per nm² at 2.31 Å, P–Al 0.9 per nm² at 2.40 Å, K–As 7.1 per nm² at 3.03–3.52 Å, K–Al 4.4 per nm² at 3.04–3.79 Å", "structure": {"cell_A": [[0.0, 5.672, 0.0], [-19.98, 0.0, 0.0], [0.0, 0.0, 64.0]], "symbols": "Ga As Al As Ga As Al As Ga As Al As Ga As Al As Ga As Al As Ga As Al As Ga As Al As Ga As Al As Ga As Al As Ga As Al As Ga As Al As Ga As Al As Ga As Al As Ga As Al As Ga As Al As Ga As Al As Ga As Al As Ga As Al As Ga As Al As Ga As Al As Ga As Al As Ga As Al As Ga As Al As Ga As Al As Ga As Al As Ga As Al As Ga As Al As Ga As Al As Ga As Al As Ga As Al As K K K P K K P K K K K P K K P K K K K P K K P K K K K P K K P K K K K P K K P K K K K P K K P K K K K P K K P K K K K P K K P K K K K P K K P K K K K P K K P K", "substrate_atoms": 120, "positions_from_the_learned_potential_A": [[-15.99, 5.25, 8.46], [-13.99, 4.08, 7.77], [-13.99, 2.85, 9.9], [-15.99, 1.43, 10.02], [-15.98, 5.65, 12.01], [-13.98, 4.22, 11.97], [-13.99, 2.84, 13.99], [-15.98, 1.42, 13.99], [-15.98, 0.0, 15.99], [-13.99, 4.25, 15.99], [-13.99, 2.84, 17.99], [-15.98, 1.42, 17.99], [-15.98, 0.0, 19.99], [-13.99, 4.25, 19.99], [-13.99, 2.84, 21.98], [-15.98, 1.42, 21.98], [-15.98, 0.0, 23.98], [-13.99, 4.25, 23.98], [-13.95, 2.8, 25.93], [-15.98, 1.42, 25.99], [-15.97, 5.63, 27.97], [-13.95, 4.29, 27.89], [-14.02, 2.41, 29.34], [-16.0, 1.25, 30.12], [-11.99, 5.25, 8.46], [-9.99, 4.08, 7.77], [-9.99, 2.85, 9.9], [-11.99, 1.43, 10.02], [-11.98, 5.65, 12.01], [-9.99, 4.22, 11.97], [-9.99, 2.84, 13.99], [-11.99, 1.42, 13.99], [-11.99, 0.0, 15.99], [-9.99, 4.25, 15.99], [-9.99, 2.84, 17.99], [-11.99, 1.42, 17.99], [-11.99, 0.0, 19.99], [-9.99, 4.25, 19.99], [-9.99, 2.84, 21.98], [-11.99, 1.42, 21.98], [-11.99, 0.0, 23.98], [-9.99, 4.25, 23.98], [-9.99, 2.89, 26.09], [-11.95, 1.4, 26.02], [-11.88, 0.0, 28.07], [-9.98, 4.15, 28.3], [-9.96, 2.6, 30.49], [-12.11, 1.27, 30.17], [-7.99, 5.25, 8.46], [-6.0, 4.08, 7.77], [-5.99, 2.85, 9.9], [-7.99, 1.43, 10.02], [-7.99, 5.65, 12.01], [-5.99, 4.22, 11.97], [-5.99, 2.84, 13.99], [-7.99, 1.42, 13.99], [-7.99, 0.0, 15.99], [-5.99, 4.25, 15.99], [-5.99, 2.84, 17.99], [-7.99, 1.42, 17.99], [-7.99, 0.0, 19.99], [-5.99, 4.25, 19.99], [-5.99, 2.84, 21.98], [-7.99, 1.42, 21.98], [-7.99, 0.0, 23.98], [-5.99, 4.25, 23.98], [-6.03, 2.81, 25.93], [-8.04, 1.41, 26.01], [-8.08, 0.02, 28.06], [-6.02, 4.32, 27.87], [-5.98, 2.48, 29.35], [-7.85, 1.28, 30.15], [-4.0, 5.25, 8.46], [-2.0, 4.08, 7.77], [-2.0, 2.85, 9.9], [-4.0, 1.43, 10.02], [-3.99, 5.65, 12.01], [-2.0, 4.22, 11.97], [-2.0, 2.84, 13.99], [-4.0, 1.42, 13.99], [-4.0, 0.0, 15.99], [-2.0, 4.25, 15.99], [-2.0, 2.84, 17.99], [-4.0, 1.42, 17.99], [-4.0, 0.0, 19.99], [-2.0, 4.25, 19.99], [-2.0, 2.84, 21.98], [-4.0, 1.42, 21.98], [-4.0, 0.0, 23.98], [-2.0, 4.25, 23.98], [-2.0, 2.84, 25.94], [-4.0, 1.43, 25.98], [-4.01, 5.67, 27.97], [-1.98, 4.3, 27.93], [-2.0, 2.43, 29.4], [-4.0, 1.3, 30.12], [-0.0, 5.25, 8.46], [-17.98, 4.08, 7.77], [-17.98, 2.85, 9.9], [-0.0, 1.43, 10.02], [-19.98, 5.65, 12.01], [-17.98, 4.22, 11.97], [-17.98, 2.84, 13.99], [0.0, 1.42, 13.99], [0.0, 0.0, 15.99], [-17.98, 4.25, 15.99], [-17.98, 2.84, 17.99], [0.0, 1.42, 17.99], [0.0, 0.0, 19.99], [-17.98, 4.25, 19.99], [-17.98, 2.84, 21.98], [0.0, 1.42, 21.98], [0.0, 0.0, 23.98], [-17.98, 4.25, 23.98], [-17.98, 2.84, 25.94], [-0.0, 1.44, 25.95], [-0.01, 0.1, 27.99], [-18.02, 4.28, 27.95], [-17.99, 2.37, 29.37], [-0.02, 1.3, 30.19], [-4.78, 1.73, 56.23], [-8.03, 4.57, 54.71], [-11.56, 4.57, 54.7], [-4.8, 4.57, 54.48], [-6.5, 1.73, 52.93], [-3.1, 1.73, 52.91], [-9.8, 1.74, 53.06], [-4.81, 4.57, 51.27], [-9.79, 4.58, 51.41], [-8.09, 1.75, 49.7], [-11.47, 1.73, 49.7], [-4.78, 1.73, 49.73], [-6.48, 4.57, 48.08], [-3.09, 4.58, 48.08], [-9.78, 4.58, 48.06], [-4.79, 1.74, 46.46], [-9.79, 1.74, 46.44], [-8.09, 4.59, 44.82], [-11.47, 4.57, 44.82], [-4.78, 4.57, 44.85], [-6.48, 1.73, 43.21], [-3.09, 1.75, 43.2], [-9.78, 1.74, 43.18], [-4.79, 4.57, 41.59], [-9.79, 4.58, 41.57], [-8.09, 1.75, 39.95], [-11.47, 1.73, 39.95], [-4.78, 1.73, 39.97], [-6.48, 4.57, 38.33], [-3.09, 4.58, 38.33], [-9.78, 4.58, 38.3], [-4.76, 1.71, 36.6], [-9.71, 2.04, 36.44], [-7.88, 4.9, 34.81], [-11.7, 5.09, 34.98], [-4.79, 4.53, 35.17], [-6.27, 2.39, 32.92], [-2.88, 1.0, 33.18], [-9.89, 2.8, 32.99], [-9.95, 5.54, 31.85], [-14.77, 1.73, 56.23], [-18.02, 4.57, 54.71], [-1.57, 4.57, 54.7], [-14.79, 4.57, 54.48], [-16.49, 1.73, 52.93], [-13.09, 1.73, 52.91], [-19.79, 1.74, 53.06], [-14.8, 4.57, 51.27], [-19.78, 4.58, 51.41], [-18.08, 1.75, 49.7], [-1.48, 1.73, 49.7], [-14.77, 1.73, 49.73], [-16.47, 4.57, 48.08], [-13.08, 4.58, 48.08], [-19.77, 4.58, 48.06], [-14.78, 1.74, 46.46], [-19.78, 1.74, 46.44], [-18.08, 4.59, 44.82], [-1.48, 4.57, 44.82], [-14.77, 4.57, 44.85], [-16.47, 1.73, 43.21], [-13.08, 1.75, 43.2], [-19.77, 1.74, 43.18], [-14.78, 4.57, 41.59], [-19.78, 4.58, 41.57], [-18.08, 1.75, 39.95], [-1.48, 1.73, 39.95], [-14.77, 1.73, 39.97], [-16.47, 4.57, 38.33], [-13.08, 4.58, 38.33], [-19.77, 4.58, 38.3], [-14.75, 1.74, 36.66], [-19.79, 1.64, 36.84], [-18.05, 4.32, 35.2], [-1.49, 4.23, 35.13], [-14.8, 4.56, 35.25], [-16.43, 1.18, 33.4], [-13.27, 2.96, 32.78], [-19.67, 1.53, 33.8], [-19.53, 4.32, 31.95]], "relaxed_positions_A": [[-15.99, 5.25, 8.46], [-13.99, 4.08, 7.77], [-13.99, 2.85, 9.9], [-15.99, 1.43, 10.02], [-15.98, 5.65, 12.01], [-13.98, 4.22, 11.97], [-13.99, 2.84, 13.99], [-15.98, 1.42, 13.99], [-15.98, 0.0, 15.99], [-13.99, 4.25, 15.99], [-13.99, 2.84, 17.99], [-15.98, 1.42, 17.99], [-15.98, 0.0, 19.99], [-13.99, 4.25, 19.99], [-13.99, 2.84, 21.98], [-15.98, 1.42, 21.98], [-15.98, 0.0, 23.98], [-13.99, 4.25, 23.98], [-14.0, 2.78, 25.95], [-16.02, 1.36, 26.03], [-16.08, 5.5, 28.0], [-14.0, 4.22, 27.96], [-14.15, 2.23, 29.32], [-16.19, 1.19, 30.09], [-11.99, 5.25, 8.46], [-9.99, 4.08, 7.77], [-9.99, 2.85, 9.9], [-11.99, 1.43, 10.02], [-11.98, 5.65, 12.01], [-9.99, 4.22, 11.97], [-9.99, 2.84, 13.99], [-11.99, 1.42, 13.99], [-11.99, 0.0, 15.99], [-9.99, 4.25, 15.99], [-9.99, 2.84, 17.99], [-11.99, 1.42, 17.99], [-11.99, 0.0, 19.99], [-9.99, 4.25, 19.99], [-9.99, 2.84, 21.98], [-11.99, 1.42, 21.98], [-11.99, 0.0, 23.98], [-9.99, 4.25, 23.98], [-10.0, 2.87, 26.08], [-11.97, 1.37, 26.03], [-11.94, -0.01, 28.11], [-9.98, 4.16, 28.26], [-9.9, 2.68, 30.44], [-12.12, 1.34, 30.18], [-7.99, 5.25, 8.46], [-6.0, 4.08, 7.77], [-5.99, 2.85, 9.9], [-7.99, 1.43, 10.02], [-7.99, 5.65, 12.01], [-5.99, 4.22, 11.97], [-5.99, 2.84, 13.99], [-7.99, 1.42, 13.99], [-7.99, 0.0, 15.99], [-5.99, 4.25, 15.99], [-5.99, 2.84, 17.99], [-7.99, 1.42, 17.99], [-7.99, 0.0, 19.99], [-5.99, 4.25, 19.99], [-5.99, 2.84, 21.98], [-7.99, 1.42, 21.98], [-7.99, 0.0, 23.98], [-5.99, 4.25, 23.98], [-5.98, 2.79, 25.94], [-8.02, 1.4, 26.0], [-8.04, -0.0, 28.04], [-5.97, 4.3, 27.87], [-5.85, 2.37, 29.24], [-7.8, 1.3, 30.08], [-4.0, 5.25, 8.46], [-2.0, 4.08, 7.77], [-2.0, 2.85, 9.9], [-4.0, 1.43, 10.02], [-3.99, 5.65, 12.01], [-2.0, 4.22, 11.97], [-2.0, 2.84, 13.99], [-4.0, 1.42, 13.99], [-4.0, 0.0, 15.99], [-2.0, 4.25, 15.99], [-2.0, 2.84, 17.99], [-4.0, 1.42, 17.99], [-4.0, 0.0, 19.99], [-2.0, 4.25, 19.99], [-2.0, 2.84, 21.98], [-4.0, 1.42, 21.98], [-4.0, 0.0, 23.98], [-2.0, 4.25, 23.98], [-1.96, 2.87, 25.99], [-3.95, 1.4, 26.0], [-3.9, 5.6, 28.0], [-1.85, 4.25, 28.06], [-1.66, 2.32, 29.63], [-3.86, 1.29, 30.05], [-0.0, 5.25, 8.46], [-17.98, 4.08, 7.77], [-17.98, 2.85, 9.9], [-0.0, 1.43, 10.02], [-19.98, 5.65, 12.01], [-17.98, 4.22, 11.97], [-17.98, 2.84, 13.99], [0.0, 1.42, 13.99], [0.0, 0.0, 15.99], [-17.98, 4.25, 15.99], [-17.98, 2.84, 17.99], [0.0, 1.42, 17.99], [0.0, 0.0, 19.99], [-17.98, 4.25, 19.99], [-17.98, 2.84, 21.98], [0.0, 1.42, 21.98], [0.0, 0.0, 23.98], [-17.98, 4.25, 23.98], [-18.02, 2.83, 25.96], [-0.01, 1.41, 25.91], [0.03, 0.23, 28.07], [-18.13, 4.13, 28.06], [-18.5, 2.01, 29.44], [-0.01, 1.57, 31.32], [-4.76, 1.88, 55.98], [-8.01, 4.72, 54.45], [-11.53, 4.72, 54.44], [-4.78, 4.72, 54.22], [-6.48, 1.89, 52.67], [-3.07, 1.89, 52.65], [-9.78, 1.9, 52.8], [-4.78, 4.72, 51.02], [-9.77, 4.73, 51.15], [-8.06, 1.9, 49.44], [-11.45, 1.88, 49.44], [-4.76, 1.89, 49.47], [-6.45, 4.72, 47.82], [-3.07, 4.74, 47.82], [-9.75, 4.73, 47.8], [-4.77, 1.89, 46.2], [-9.76, 1.9, 46.19], [-8.06, 4.74, 44.57], [-11.45, 4.72, 44.57], [-4.76, 4.72, 44.59], [-6.45, 1.89, 42.95], [-3.07, 1.9, 42.95], [-9.75, 1.9, 42.92], [-4.77, 4.73, 41.33], [-9.76, 4.73, 41.31], [-8.06, 1.9, 39.69], [-11.45, 1.88, 39.69], [-4.76, 1.89, 39.72], [-6.45, 4.72, 38.07], [-3.07, 4.74, 38.07], [-9.75, 4.73, 38.04], [-4.8, 1.84, 36.43], [-9.74, 2.06, 36.23], [-7.85, 5.1, 34.74], [-11.75, 4.75, 34.78], [-4.68, 4.64, 34.97], [-6.3, 3.05, 32.53], [-3.11, 1.44, 33.17], [-9.78, 2.9, 32.83], [-9.89, 5.66, 31.83], [-14.75, 1.88, 55.98], [-18.0, 4.72, 54.45], [-1.54, 4.72, 54.44], [-14.77, 4.72, 54.22], [-16.47, 1.89, 52.67], [-13.06, 1.89, 52.65], [-19.77, 1.9, 52.8], [-14.77, 4.72, 51.02], [-19.76, 4.73, 51.15], [-18.05, 1.9, 49.44], [-1.46, 1.88, 49.44], [-14.75, 1.89, 49.47], [-16.44, 4.72, 47.82], [-13.06, 4.74, 47.82], [-19.74, 4.73, 47.8], [-14.76, 1.89, 46.2], [-19.75, 1.9, 46.19], [-18.05, 4.74, 44.57], [-1.46, 4.72, 44.57], [-14.75, 4.72, 44.59], [-16.44, 1.89, 42.95], [-13.06, 1.9, 42.95], [-19.74, 1.9, 42.92], [-14.76, 4.73, 41.33], [-19.75, 4.73, 41.31], [-18.05, 1.9, 39.69], [-1.46, 1.88, 39.69], [-14.75, 1.89, 39.72], [-16.44, 4.72, 38.07], [-13.06, 4.74, 38.07], [-19.74, 4.73, 38.04], [-14.6, 1.86, 36.44], [-19.86, 1.88, 36.57], [-18.11, 4.76, 35.05], [-1.48, 4.6, 34.64], [-14.93, 4.67, 34.93], [-16.03, 1.78, 33.39], [-13.74, 4.54, 31.8], [-19.63, 2.09, 33.55], [-18.33, 4.55, 31.56]], "largest_force_eV_per_A": 0.062}, "notes_on_the_results": {"warnings": ["K₃P's bare levels, and so the dipole, are those of its partly filled plane, and may be far from a real surface's. So may the line-up, where the crystals hardly bond.", "The joined cell has rearranged, moving an atom of As in AlGaAs₂ by 1.4 Å and an atom of K in K₃P by 3.1 Å, and another search could end elsewhere."]}, "run_times": ["structure search with the learned potential PET-MAD and D3 (200 atoms): 322 s on 16 vCPUs (AMD EPYC).", "r²SCAN+rVV10 potentials and edges of a bulk crystal in our DFT code, 2 runs (4 to 8 atoms): 7 s each on 16 vCPUs (AMD EPYC, Intel Xeon).", "HSE06 band edges of a bulk crystal in our DFT code, 2 runs (4 to 8 atoms): 8 to 9 s each on 16 vCPUs (AMD EPYC).", "r²SCAN+rVV10 relaxation of a slab in our DFT code, 5 runs (80 to 200 atoms): 70 to 3,732 s each on 16 vCPUs (AMD EPYC, Intel Xeon).", "r²SCAN+rVV10 single point of a slab in our DFT code, 5 runs (80 to 200 atoms): 111 to 803 s each on 16 vCPUs (Intel Xeon).", "r²SCAN+rVV10 relaxation of a slab in our DFT code (200 atoms): 2,325 s on 60 vCPUs (Intel Xeon).", "r²SCAN+rVV10 relaxation of a slab in our DFT code, with no result as it stopped with an error, 3 runs: 1,340 to 1,844 s each on 16 vCPUs (Intel Xeon)."]}